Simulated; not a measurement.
{"title": "Ordered monolayers of R–SO₃H (R = 1H,1H,2H,2H-perfluorodecyl) on bare α-Al₂O₃(1-102)", "method": "Plane-wave PAW DFT in VASP 6.6.1, at 0 K with no vibrations. rev-vdW-DF2 relaxed the structures, and r²SCAN+rVV10, optB88-vdW and BEEF-vdW are single points on those. The three vdW-DFs use VASP's recommended PAW datasets at 500 eV, and r²SCAN+rVV10 harder ones at 600 eV. The single points have real-space projectors, a dipole correction and on a metal a finer mesh of k-points than the relaxations. Smearing is Gaussian, of 0.15 eV on a metal and otherwise 0.03, and energies are extrapolated to none. At each density, rigid molecules with extended chains were packed from random starts, the learned potential PET-MAD-S with D3 relaxed and varied the best of those, and DFT relaxed the lowest few. The free molecule is the lowest of up to four conformers, with its chain extended. A second search on the potential began from the lowest arrangements of the heads and their protons that it had found with ethyl tails.", "known_errors": "This kind of calculation missed our marks against measured monolayers, each of which was compared at its measured density, or else at the one with the lowest energy per molecule. For 33 layers the change of work function was off by 0.5 to 0.6 eV (69 to 87%, by the functional), mostly too negative, which is about as poor as guessing one value. Only 8 of those were measured from a clean face, and there rev-vdW-DF2 was off by 0.4 eV (56%). The tilts of 22 were off by 23° (109%), mostly too large. The thicknesses of 13 were off by 18%, and the densities of 18 by 19%, both mostly too small. The energies are unchecked. A second, harder search of 55 random layers found a packing over 0.1 eV lower for 3 of them, by up to 0.3 eV (16%). It moved their changes of work function, which depend strongly on the packing, by about 0.14 eV (12%) on average, and by up to 1.6 eV. Finer k-points moved 16 layers' energies by at most 0.02 eV (0.3% on average). The layer is a perfect crystal with at most three molecules in its cell, on a flat face. So small a cell can space the heads unevenly, which overstates a layer's crowding. A real layer has disordered chains, domains and pinholes, and may rebuild the face, as thiolates do on Cu, Ag and Au by binding adatoms. The search started from the stated form of the head, with acidic protons free to move, so another form may be lower. No barrier to forming the layer, or to its falling apart, was calculated. The energies leave out the entropy that a gas loses on binding, and any solvent, so they don't by themselves say which density forms. ", "face": {"name": "bare α-Al₂O₃(1-102)", "made": "The slab was cut from the bulk crystal, with 3 layers of five planes, of which the lowest is held. Its back is bare and relaxed. It keeps the lattice constants of r²SCAN+rVV10, and was relaxed again in each layer's own cell."}, "molecule": {"formula": "C₁₀H₅F₁₇O₃S", "smiles": "OS(=O)(=O)CCC(F)(F)C(F)(F)C(F)(F)C(F)(F)C(F)(F)C(F)(F)C(F)(F)C(F)(F)F", "R": "1H,1H,2H,2H-perfluorodecyl"}, "equation": "R–SO₃H → RSO₃* + H*", "notation": "* marks what is on the face, and a negative energy is downhill from the clean face and the gas. The H* is on one of the face's anions. A tilt is from the face's normal, and the thickness runs from the clean face's highest atom to each molecule's highest, both other than H, and is averaged over the cell's molecules. The change of work function is that of the vacuum level over the face, against that under the slab. It leaves out band bending.", "layers": [{"molecules_per_nm²": 3.08, "area_per_molecule_Å²": 32.5, "molecules_in_the_cell": 3, "k_points": "2×2", "energy_of_the_equation_per_molecule_eV": {"rev-vdW-DF2": -3.94, "r²SCAN+rVV10": -4.39, "optB88-vdW": -4.53, "BEEF-vdW": -3.79}, "energy_per_area_in_rev-vdW-DF2_eV_per_nm²": -12.1, "change_of_work_function_eV": {"rev-vdW-DF2": 0.6, "r²SCAN+rVV10": 0.66, "optB88-vdW": 0.61, "BEEF-vdW": 0.7}, "tilt_of_each_tail_degrees": [38, 35, 27], "thickness_Å": 14.3, "gauche_bonds_within_the_cell's_tails": 0, "each_molecule's_bonds_to_the_face_Å": ["O–Al 1.90, O–Al 1.91", "O–Al 1.89, O–Al 1.90", "O–Al 1.92, O–Al 1.95"], "packings_relaxed_with_the_potential": 479, "DFT's_other_packings_above_it_eV_per_molecule": [0.01, 0.06]}, {"molecules_per_nm²": 2.74, "area_per_molecule_Å²": 36.5, "molecules_in_the_cell": 2, "k_points": "2×3", "energy_of_the_equation_per_molecule_eV": {"rev-vdW-DF2": -4.0, "r²SCAN+rVV10": -4.47, "optB88-vdW": -4.62, "BEEF-vdW": -3.75}, "energy_per_area_in_rev-vdW-DF2_eV_per_nm²": -11.0, "change_of_work_function_eV": {"rev-vdW-DF2": 0.19, "r²SCAN+rVV10": 0.25, "optB88-vdW": 0.19, "BEEF-vdW": 0.28}, "tilt_of_each_tail_degrees": [44, 45], "thickness_Å": 12.0, "gauche_bonds_within_the_cell's_tails": 1, "each_molecule's_bonds_to_the_face_Å": ["O–Al 1.91, O–Al 1.91", "O–Al 1.93, O–Al 1.94"], "packings_relaxed_with_the_potential": 476, "DFT's_other_packings_above_it_eV_per_molecule": [0.05, 0.08]}, {"molecules_per_nm²": 2.05, "area_per_molecule_Å²": 48.7, "molecules_in_the_cell": 1, "k_points": "3×3", "energy_of_the_equation_per_molecule_eV": {"rev-vdW-DF2": -4.02, "r²SCAN+rVV10": -4.49, "optB88-vdW": -4.62, "BEEF-vdW": -3.67}, "energy_per_area_in_rev-vdW-DF2_eV_per_nm²": -8.3, "change_of_work_function_eV": {"rev-vdW-DF2": 0.07, "r²SCAN+rVV10": 0.12, "optB88-vdW": 0.06, "BEEF-vdW": 0.12}, "tilt_of_each_tail_degrees": [53], "thickness_Å": 10.3, "gauche_bonds_within_the_cell's_tails": 1, "each_molecule's_bonds_to_the_face_Å": ["O–Al 1.88, O–Al 1.89"], "packings_relaxed_with_the_potential": 237, "DFT's_other_packings_above_it_eV_per_molecule": [0.07, 0.07]}], "between_the_densities": {"molecules_per_nm²_with_the_lowest_energy_per_molecule": {"rev-vdW-DF2": 2.05, "r²SCAN+rVV10": 2.05, "optB88-vdW": 2.74, "BEEF-vdW": 3.08}, "one_density_is_within_0.05_eV_of_the_lowest_in_every_method": true, "energy_of_each_added_molecule_eV": {"from 2.05 to 2.74 per nm²": {"rev-vdW-DF2": -3.9, "r²SCAN+rVV10": -4.4, "optB88-vdW": -4.6, "BEEF-vdW": -4.0}, "from 2.74 to 3.08 per nm²": {"rev-vdW-DF2": -3.5, "r²SCAN+rVV10": -3.8, "optB88-vdW": -3.8, "BEEF-vdW": -4.1}}, "note": "An added molecule's energy is a small difference between two layers, which magnifies their errors several times."}, "structure_of_one_layer": {"molecules_per_nm²": 3.08, "cell_Å": [[10.798, 0.0, 0.0], [4.858, 9.018, 0.0], [0.0, 0.0, 42.0]], "atoms_Å": ["O 1.94 0.21 1.00 held", "O 2.41 2.87 1.00 held", "Al 1.07 1.70 1.41 held", "Al 4.14 2.96 1.41 held", "O 4.37 1.15 1.92 held", "O 10.23 0.91 1.92 held", "Al 2.88 0.31 2.69 held", "Al 12.78 3.71 2.69 held", "O 1.77 1.75 3.13 held", "O 3.79 3.58 3.13 held", "O 5.49 1.72 4.43", "O 10.09 2.15 4.43", "Al 4.41 3.18 4.81", "Al 1.10 2.05 4.82", "O 1.23 0.35 5.54", "O 2.91 2.35 5.55", "Al 2.16 4.02 6.25", "Al 3.03 0.64 6.25", "O 9.44 0.97 6.63", "O 4.84 0.54 6.61", "O 2.36 0.90 7.99", "O 2.81 3.61 7.93", "Al 12.04 2.32 8.37", "Al 8.71 1.22 8.35", "O 4.73 1.84 9.11", "O 10.55 1.53 9.15", "Al 3.18 1.04 9.79", "Al 2.32 4.25 9.61", "O 2.16 2.49 10.06", "O 8.32 2.03 10.06", "O 4.37 4.72 1.00 held", "O 4.84 7.38 1.00 held", "Al 3.50 6.21 1.41 held", "Al 6.57 7.46 1.41 held", "O 6.80 5.66 1.92 held", "O 12.66 5.41 1.92 held", "Al 5.31 4.82 2.69 held", "Al 15.21 8.22 2.69 held", "O 4.20 6.26 3.13 held", "O 6.22 8.09 3.13 held", "O 7.92 6.23 4.43", "O 12.52 6.66 4.43", "Al 6.84 7.69 4.82", "Al 3.53 6.57 4.82", "O 3.67 4.85 5.54", "O 5.34 6.86 5.55", "Al 4.60 8.53 6.27", "Al 5.46 5.16 6.25", "O 11.88 5.48 6.63", "O 7.27 5.05 6.62", "O 4.78 5.38 7.99", "O 5.21 8.15 7.96", "Al 14.53 6.88 8.37", "Al 11.15 5.79 8.36", "O 7.14 6.33 9.09", "O 13.01 6.02 9.12", "Al 5.62 5.54 9.83", "Al 4.66 8.79 9.87", "O 4.60 6.97 10.05", "O 10.77 6.56 10.09", "O 8.56 2.47 1.00 held", "O 9.03 5.12 1.00 held", "Al 7.68 3.95 1.41 held", "Al 10.75 5.21 1.41 held", "O 10.99 3.41 1.92 held", "O 6.04 3.16 1.92 held", "Al 9.50 2.57 2.69 held", "Al 8.59 5.97 2.69 held", "O 8.39 4.01 3.13 held", "O 10.40 5.83 3.13 held", "O 12.10 3.97 4.44", "O 5.90 4.41 4.42", "Al 11.02 5.44 4.82", "Al 7.71 4.31 4.82", "O 7.84 2.59 5.53", "O 9.52 4.60 5.53", "Al 8.78 6.27 6.24", "Al 9.65 2.89 6.24", "O 5.29 3.22 6.59", "O 11.47 2.79 6.64", "O 8.94 3.17 7.91", "O 9.36 5.89 7.94", "Al 7.88 4.66 8.36", "Al 4.64 3.49 8.28", "O 11.30 4.04 9.10", "O 6.34 3.84 9.17", "Al 9.68 3.20 9.64", "Al 9.00 6.51 9.83", "O 8.79 4.68 10.06", "O 4.06 4.38 10.27", "O 10.98 6.98 1.00 held", "O 6.60 0.61 1.00 held", "Al 10.11 8.46 1.41 held", "Al 8.32 0.70 1.41 held", "O 13.42 7.91 1.92 held", "O 8.47 7.67 1.92 held", "Al 11.93 7.08 2.69 held", "Al 6.16 1.46 2.69 held", "O 10.82 8.52 3.13 held", "O 7.98 1.32 3.13 held", "O 14.53 8.48 4.43", "O 8.33 8.92 4.43", "Al 8.59 0.92 4.82", "Al 10.14 8.81 4.81", "O 10.27 7.11 5.53", "O 7.10 0.09 5.54", "Al 6.36 1.75 6.24", "Al 12.09 7.40 6.26", "O 7.70 7.74 6.61", "O 13.91 7.29 6.63", "O 11.41 7.68 7.95", "O 6.91 1.34 7.98", "Al 5.45 0.10 8.31", "Al 7.02 8.00 8.32", "O 13.71 8.54 9.10", "O 8.81 8.34 9.15", "Al 12.24 7.62 9.84", "Al 6.56 2.10 9.85", "O 6.33 0.16 10.11", "O 6.54 8.85 10.20", "O 6.31 5.45 11.61", "S 7.36 6.15 12.41", "O 6.84 7.02 13.43", "O 8.30 6.93 11.54", "C 8.26 4.81 13.15", "C 9.40 5.32 14.03", "C 9.93 4.16 14.85", "F 8.89 3.57 15.54", "F 10.47 3.19 14.02", "C 11.01 4.56 15.91", "F 12.19 4.80 15.24", "F 10.61 5.71 16.52", "C 11.26 3.48 17.02", "F 10.18 3.48 17.86", "F 11.36 2.25 16.42", "C 12.55 3.71 17.88", "F 12.68 5.05 18.14", "F 13.64 3.29 17.17", "C 12.50 2.96 19.25", "F 11.97 1.71 19.06", "F 11.69 3.66 20.10", "C 13.89 2.79 19.95", "F 14.56 1.77 19.33", "F 14.61 3.94 19.80", "C 13.77 2.47 21.48", "F 12.71 1.63 21.69", "F 13.56 3.64 22.15", "C 15.03 1.78 22.09", "F 15.11 0.50 21.67", "F 16.16 2.44 21.73", "F 14.94 1.79 23.44", "H 7.50 4.28 13.74", "H 8.58 4.18 12.31", "H 10.22 5.73 13.42", "H 9.05 6.10 14.72", "O 8.22 0.53 13.20", "S 8.93 -0.48 12.46", "O 10.07 0.09 11.67", "O 8.04 -1.35 11.61", "C 9.59 -1.70 13.60", "C 10.34 -1.07 14.77", "C 10.64 -2.14 15.81", "F 9.49 -2.46 16.51", "F 11.07 -3.32 15.22", "C 11.71 -1.71 16.85", "F 12.93 -1.64 16.23", "F 11.38 -0.45 17.29", "C 11.85 -2.64 18.11", "F 10.83 -2.36 18.97", "F 11.76 -3.94 17.72", "C 13.22 -2.45 18.87", "F 13.51 -1.12 18.93", "F 14.19 -3.09 18.16", "C 13.21 -3.02 20.33", "F 12.55 -4.22 20.33", "F 12.54 -2.14 21.13", "C 14.65 -3.25 20.91", "F 15.12 -4.43 20.42", "F 15.47 -2.24 20.49", "C 14.70 -3.31 22.47", "F 13.70 -4.13 22.92", "F 14.50 -2.05 22.97", "C 16.05 -3.83 23.06", "F 16.20 -5.15 22.85", "F 17.10 -3.17 22.51", "F 16.06 -3.62 24.40", "H 8.70 -2.25 13.94", "H 10.22 -2.36 12.99", "H 11.28 -0.61 14.43", "H 9.72 -0.30 15.26", "O 3.96 0.86 11.53", "S 4.69 1.86 12.38", "O 3.90 2.99 12.81", "O 5.94 2.30 11.68", "C 5.13 0.81 13.75", "C 5.83 1.50 14.91", "C 6.00 0.48 16.03", "F 4.77 0.11 16.53", "F 6.59 -0.67 15.53", "C 6.89 1.01 17.19", "F 8.14 1.24 16.67", "F 6.36 2.20 17.60", "C 7.05 0.07 18.43", "F 5.84 -0.10 19.03", "F 7.50 -1.14 17.99", "C 8.06 0.61 19.51", "F 7.67 1.87 19.85", "F 9.31 0.65 18.97", "C 8.14 -0.26 20.82", "F 8.30 -1.57 20.48", "F 6.98 -0.12 21.51", "C 9.34 0.16 21.75", "F 10.49 -0.36 21.24", "F 9.45 1.52 21.75", "C 9.18 -0.31 23.23", "F 8.78 -1.62 23.24", "F 8.22 0.45 23.84", "C 10.48 -0.21 24.09", "F 11.41 -1.09 23.69", "F 10.99 1.04 24.03", "F 10.16 -0.48 25.38", "H 4.16 0.36 14.04", "H 5.77 0.03 13.31", "H 6.82 1.86 14.60", "H 5.23 2.34 15.30", "H 5.64 -0.07 10.78", "H 6.81 8.27 10.95", "H 4.13 3.92 11.14"]}, "run_times": ["rev-vdW-DF2 relaxation of a molecule in VASP, with the learned potential PET-MAD-S choosing the steps, 3 runs (36 atoms): 554 to 1,291 s each on 32 vCPUs (AMD EPYC).", "single points of a molecule in VASP, in rev-vdW-DF2, optB88-vdW, BEEF-vdW (36 atoms): 1,272 s on 32 vCPUs (AMD EPYC).", "single points of a molecule in VASP, in r²SCAN+rVV10 (36 atoms): 409 s on 32 vCPUs (Intel Xeon).", "search over packings with the learned potential PET-MAD-S and D3, 12 runs (114 to 228 atoms): 772 to 3,828 s each on 32 vCPUs (AMD EPYC, Intel Xeon).", "rev-vdW-DF2 relaxation in VASP, with the learned potential PET-MAD-S choosing the steps, 17 runs (60 to 228 atoms): 253 to 6,070 s each on 32 vCPUs (AMD EPYC, Intel Xeon).", "single points in VASP, in rev-vdW-DF2, optB88-vdW, BEEF-vdW, 6 runs (60 to 228 atoms): 282 to 2,021 s each on 32 vCPUs (AMD EPYC, Intel Xeon).", "single points in VASP, in r²SCAN+rVV10, 6 runs (60 to 228 atoms): 739 to 5,170 s each on 32 vCPUs (AMD EPYC, Intel Xeon).", "single points in VASP, in rev-vdW-DF2, with spin, 3 runs (96 to 228 atoms): 1,008 to 1,791 s each on 32 vCPUs (AMD EPYC, Intel Xeon).", "search over packings with the learned potential PET-MAD-S and D3, 6 runs (72 to 96 atoms): 260 to 923 s each on 16 vCPUs (AMD EPYC, Intel Xeon)."]}